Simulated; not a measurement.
{"material": "Fm-3m PbSe(100) on P4₂/mnm MgF₂(100)", "family": "junctions of semiconductors and insulators", "design": {"substrate": "MgF2", "film": "PbSe", "fit": 1}, "method": "One abrupt interface between two stoichiometric slabs in vacuum, at 0 K, with the film strained to the substrate. Indices are on the axes of each space group's standard setting. Each crystal was relaxed beforehand in r²SCAN+rVV10 in VASP. The learned potential PET-MAD ranked its faces and endings, and with D3 chose the arrangement, and but for magnetic metals and some other magnets set the film's thinning and inner displacements and each slab's far face, which DFT holds as they are. r²SCAN+rVV10 in our DFT code (PAW, 480 eV, dipole correction) relaxed up to 6 Å on each side of the interface, and the same atoms of each slab alone, for up to three pairs of endings. The values are those of the pair with the highest work of separation less the cost of its two cuts, which is the potential's less what the bare slabs gain in DFT. Band edges are those of the unstrained bulk crystals in HSE06, plus any spin–orbit shift, lined up by the atoms' potentials in each slab's middle, and followed to the interface along any field there. The spin–orbit shifts of PbSe are HSE06's own, on that build. They're how far the whole zone's edges move, against the mean potential, when the coupling is turned on.", "check_against_measurements": {"summary": "The valence offsets were compared with published measurements on 103 pairs, whatever face was measured, and the conduction offsets on 40, many of them derived from measured gaps. They were 0.91 and 0.93 eV off (root mean square). Half of the valence offsets were within 0.38 eV, but 19 missed by over 1 eV, and the worst by 3.9 eV. Sorted afterwards, those with a face that is said to be made neutral by a partly filled plane, or with a warning of a field, did no better than predicting no change, and those with a gap of over 6 eV were about 1.2 eV off. The work and the dipole are unchecked. About a fifth of the library was added after this comparison: most of its magnets, ordered alloys and semimetals, every crystal of over 24 atoms, and those with Pr, Nd or a noble gas.", "properties": {"valence offset": {"bar": "missed, with a mean error in a change of 0.92 eV, against a bar of 0.35 and 1.76 for predicting no change", "least_change_taken_as_resolved": "0.95 eV"}, "conduction offset": {"bar": "missed, with a mean error in a change of 0.70 eV, against a bar of 0.35 and 1.42 for predicting no change", "least_change_taken_as_resolved": "0.95 eV"}}}, "known_limit": "Our DFT code often warns that a k-mesh, which is shifted off Γ, lacks the crystal's symmetry. For 107 bulk crystals with that warning, the HSE06 gaps were within 0.1 eV of VASP's. Its effect on the slabs is untested.", "warnings": ["Nothing tests how far the two crystals would react in time, or whether this interface could be grown. Other faces, endings or oxygen contents can give very different values."], "caution": "Some of these results are doubtful; see the notes after them.", "substrate": {"formula": "MgF2", "space_group": "P4_2/mnm", "lattice_lengths_A": [4.586, 4.586, 3.027], "face": "(100)", "cells_in_the_ending": 1, "outer_planes_before_relaxing": "F, Mg at 0.9 Å, F at 1.8 Å, F at 2.3 Å", "on_the_relaxed_bare_face": "each element's outermost atom lies at a depth of 0.0 Å for F and 1.0 Å for Mg", "hse06_gap_eV": 9.63, "r2scan_rvv10_gap_without_spin_orbit_coupling_eV": 8.14, "spin_orbit_coupling_included": false, "bare_ionisation_energy_eV": 11.62, "bare_electron_affinity_eV": 1.98}, "film": {"formula": "PbSe", "space_group": "Fm-3m", "lattice_lengths_A": [6.145, 6.145, 6.145], "face": "(100)", "cells_in_the_ending": 1, "outer_planes_before_relaxing": "PbSe, PbSe at 3.1 Å", "on_the_relaxed_bare_face": "each element's outermost atom lies at a depth of 0.0 Å for Se and 0.1 Å for Pb", "note": "The lattice lengths are the unstrained crystal's, and the bare levels the strained film's.", "hse06_gap_eV": 0.15, "r2scan_rvv10_gap_without_spin_orbit_coupling_eV": 0.57, "spin_orbit_coupling_included": true, "bare_ionisation_energy_eV": 4.49, "bare_electron_affinity_eV": 4.34}, "fit": "3 cells of PbSe(100) on 4 of MgF₂(100), with [001] along [001], in 55.5 Å² and 144 atoms; the film is strained by −0.5% and −1.5% in the plane and +0.5% along its normal", "values": {"valence_offset_eV": 6.77, "conduction_offset_eV": -2.71, "work_of_separation_J_per_m2": 0.25, "shortest_distance_across_A": 3.05, "interface_dipole_eV": -0.35, "alignment": "straddling (type I), with the lower conduction edge in PbSe and the higher valence edge in PbSe"}, "standard_errors": {}, "definitions": {"valence_offset_eV": "The film's valence edge less the substrate's.", "conduction_offset_eV": "The film's conduction edge less the substrate's.", "work_of_separation_J_per_m2": "The energy to part the interface into two relaxed slabs, with the film still strained.", "shortest_distance_across_A": "The shortest distance between an atom of the substrate and one of the film.", "interface_dipole_eV": "How far joining raises the film's levels against the substrate's, from where a common vacuum level puts them."}, "search": ["the learned potential PET-MAD, with D3's dispersion, relaxed 32 placings, and has a work of separation of 0.33 J/m² for this one", "MgF₂ ends, before relaxing and in one cell of its face, in F, Mg at 0.9 Å, F at 1.8 Å, F at 2.3 Å", "PbSe ends, before relaxing and in one cell of its face, in PbSe, PbSe at 3.1 Å"], "other_endings": [], "bonding": "shortest distance across 3.05 Å (Pb–F, the film's atom first); contacts within 1.17 times their covalent radii and 0.7 Å of both atoms' shortest: none", "structure": {"cell_A": [[-6.053, 0.0, 0.0], [-3.027, -9.173, 0.0], [0.0, 0.0, 56.0]], "symbols": "F Mg F F Mg F F Mg F F Mg F F Mg F F Mg F F Mg F F Mg F F Mg F F Mg F F Mg F F Mg F F Mg F F Mg F F Mg F F Mg F F Mg F F Mg F F Mg F F Mg F F Mg F F Mg F F Mg F F Mg F F Mg F F Mg F F Mg F F Mg F F Mg F F Mg F F Mg F F Mg F Pb Se Pb Se Pb Se Pb Se Pb Se Pb Se Pb Se Pb Se Pb Se Pb Se Pb Se Pb Se Pb Se Pb Se Pb Se Pb Se Pb Se Pb Se Pb Se Pb Se Pb Se Pb Se Pb Se Pb Se", "substrate_atoms": 96, "positions_from_the_learned_potential_A": [[-6.05, -2.95, 6.79], [-4.54, -2.35, 7.77], [-6.05, -1.28, 8.62], [-4.54, -3.63, 9.23], [-6.05, -4.58, 10.11], [-4.54, -0.93, 11.0], [-6.05, -3.21, 11.52], [-4.54, -2.29, 12.42], [-6.05, -1.39, 13.32], [-4.54, -3.68, 13.81], [-6.05, -4.59, 14.71], [-4.54, -0.9, 15.62], [-6.05, -3.2, 16.1], [-4.54, -2.29, 17.01], [-6.05, -1.39, 17.91], [-4.54, -3.68, 18.39], [-6.05, -4.59, 19.3], [-4.54, -0.91, 20.22], [-6.05, -3.22, 20.73], [-4.54, -2.29, 21.59], [-6.04, -1.35, 22.52], [-4.56, -3.57, 23.11], [-6.06, -4.65, 23.94], [-4.49, -0.57, 25.0], [-3.03, -2.95, 6.79], [-1.51, -2.35, 7.77], [-3.03, -1.28, 8.62], [-1.51, -3.63, 9.23], [-3.03, -4.58, 10.11], [-1.51, -0.93, 11.0], [-3.03, -3.21, 11.52], [-1.51, -2.29, 12.42], [-3.03, -1.39, 13.32], [-1.51, -3.68, 13.81], [-3.03, -4.59, 14.71], [-1.51, -0.9, 15.62], [-3.03, -3.2, 16.1], [-1.51, -2.29, 17.01], [-3.03, -1.39, 17.91], [-1.51, -3.68, 18.39], [-3.03, -4.59, 19.3], [-1.51, -0.9, 20.22], [-3.02, -3.23, 20.74], [-1.51, -2.29, 21.59], [-3.03, -1.37, 22.5], [-1.5, -3.57, 23.08], [-3.03, -4.58, 23.91], [-1.54, -0.75, 24.89], [-6.05, -7.53, 6.79], [-4.54, -6.94, 7.77], [-6.05, -5.86, 8.62], [-4.54, -8.22, 9.23], [-6.05, -9.17, 10.11], [-4.54, -5.51, 11.0], [-6.05, -7.8, 11.52], [-4.54, -6.88, 12.42], [-6.05, -5.97, 13.32], [-4.54, -8.27, 13.81], [-3.03, 0.0, 14.71], [-4.54, -5.49, 15.62], [-6.05, -7.78, 16.1], [-4.54, -6.88, 17.01], [-6.05, -5.97, 17.91], [-4.54, -8.27, 18.39], [-3.03, 0.0, 19.3], [-4.54, -5.49, 20.23], [-6.05, -7.82, 20.76], [-4.53, -6.88, 21.61], [-6.05, -5.97, 22.54], [-4.52, -8.15, 23.14], [-3.02, -0.05, 23.89], [-4.52, -5.21, 24.96], [-3.03, -7.53, 6.79], [-7.57, -6.94, 7.77], [-3.03, -5.86, 8.62], [-7.57, -8.22, 9.23], [-3.03, -9.17, 10.11], [-7.57, -5.51, 11.0], [-3.03, -7.8, 11.52], [-7.57, -6.88, 12.42], [-3.03, -5.97, 13.32], [-7.57, -8.27, 13.81], [0.0, 0.0, 14.71], [-7.57, -5.49, 15.62], [-3.03, -7.78, 16.1], [-7.57, -6.88, 17.01], [-3.03, -5.97, 17.91], [-7.57, -8.27, 18.39], [0.0, 0.0, 19.3], [-7.56, -5.5, 20.23], [-3.03, -7.81, 20.75], [-7.57, -6.88, 21.6], [-3.02, -5.93, 22.53], [-7.57, -8.18, 23.1], [-6.05, -0.06, 23.97], [-7.6, -5.16, 24.96], [-3.35, -2.87, 49.18], [-6.38, -2.88, 49.21], [-6.37, -2.88, 46.31], [-3.34, -2.88, 46.29], [-3.35, -2.87, 43.09], [-6.38, -2.87, 43.09], [-6.38, -2.87, 40.0], [-3.35, -2.87, 40.0], [-3.35, -2.87, 36.92], [-6.38, -2.87, 36.92], [-6.38, -2.87, 33.83], [-3.35, -2.87, 33.83], [-3.35, -2.9, 30.6], [-6.37, -2.88, 30.62], [-6.43, -2.87, 27.73], [-3.34, -2.89, 27.68], [-6.38, -5.93, 49.18], [-3.35, -5.93, 49.21], [-3.35, -5.93, 46.31], [-6.37, -5.94, 46.29], [-6.38, -5.93, 43.09], [-3.35, -5.93, 43.09], [-3.35, -5.93, 40.0], [-6.38, -5.93, 40.0], [-6.38, -5.93, 36.92], [-3.35, -5.93, 36.92], [-3.35, -5.93, 33.83], [-6.38, -5.93, 33.83], [-6.36, -5.96, 30.63], [-3.33, -5.94, 30.64], [-3.42, -5.92, 27.65], [-6.35, -5.97, 27.8], [-3.35, -8.98, 49.18], [-6.38, -8.99, 49.21], [-6.37, -8.99, 46.31], [-3.34, -8.99, 46.29], [-3.35, -8.98, 43.09], [-6.38, -8.98, 43.09], [-6.38, -8.98, 40.0], [-3.35, -8.98, 40.0], [-3.35, -8.98, 36.92], [-6.38, -8.98, 36.92], [-6.38, -8.98, 33.83], [-3.35, -8.98, 33.83], [-3.34, -8.97, 30.64], [-6.37, -9.02, 30.66], [-6.45, -9.04, 27.71], [-3.33, -8.98, 27.77]], "relaxed_positions_A": [[-6.05, -2.95, 6.79], [-4.54, -2.35, 7.77], [-6.05, -1.28, 8.62], [-4.54, -3.63, 9.23], [-6.05, -4.58, 10.11], [-4.54, -0.93, 11.0], [-6.05, -3.21, 11.52], [-4.54, -2.29, 12.42], [-6.05, -1.39, 13.32], [-4.54, -3.68, 13.81], [-6.05, -4.59, 14.71], [-4.54, -0.9, 15.62], [-6.05, -3.2, 16.1], [-4.54, -2.29, 17.01], [-6.05, -1.39, 17.91], [-4.54, -3.68, 18.39], [-6.05, -4.59, 19.3], [-4.54, -0.93, 20.17], [-6.06, -3.22, 20.72], [-4.56, -2.28, 21.6], [-6.05, -1.3, 22.46], [-4.58, -3.54, 23.11], [-6.07, -4.66, 23.96], [-4.51, -0.77, 24.86], [-3.03, -2.95, 6.79], [-1.51, -2.35, 7.77], [-3.03, -1.28, 8.62], [-1.51, -3.63, 9.23], [-3.03, -4.58, 10.11], [-1.51, -0.93, 11.0], [-3.03, -3.21, 11.52], [-1.51, -2.29, 12.42], [-3.03, -1.39, 13.32], [-1.51, -3.68, 13.81], [-3.03, -4.59, 14.71], [-1.51, -0.9, 15.62], [-3.03, -3.2, 16.1], [-1.51, -2.29, 17.01], [-3.03, -1.39, 17.91], [-1.51, -3.68, 18.39], [-3.03, -4.59, 19.3], [-1.51, -0.93, 20.18], [-3.03, -3.23, 20.73], [-1.51, -2.28, 21.61], [-3.04, -1.32, 22.41], [-1.5, -3.55, 23.1], [-3.04, -4.56, 23.92], [-1.57, -0.87, 24.78], [-6.05, -7.53, 6.79], [-4.54, -6.94, 7.77], [-6.05, -5.86, 8.62], [-4.54, -8.22, 9.23], [-6.05, -9.17, 10.11], [-4.54, -5.51, 11.0], [-6.05, -7.8, 11.52], [-4.54, -6.88, 12.42], [-6.05, -5.97, 13.32], [-4.54, -8.27, 13.81], [-3.03, 0.0, 14.71], [-4.54, -5.49, 15.62], [-6.05, -7.78, 16.1], [-4.54, -6.88, 17.01], [-6.05, -5.97, 17.91], [-4.54, -8.27, 18.39], [-3.03, 0.0, 19.3], [-4.54, -5.52, 20.19], [-6.06, -7.82, 20.76], [-4.54, -6.87, 21.64], [-6.06, -5.92, 22.49], [-4.54, -8.13, 23.17], [-3.03, -0.08, 23.88], [-4.52, -5.29, 24.88], [-3.03, -7.53, 6.79], [-7.57, -6.94, 7.77], [-3.03, -5.86, 8.62], [-7.57, -8.22, 9.23], [-3.03, -9.17, 10.11], [-7.57, -5.51, 11.0], [-3.03, -7.8, 11.52], [-7.57, -6.88, 12.42], [-3.03, -5.97, 13.32], [-7.57, -8.27, 13.81], [0.0, 0.0, 14.71], [-7.57, -5.49, 15.62], [-3.03, -7.78, 16.1], [-7.57, -6.88, 17.01], [-3.03, -5.97, 17.91], [-7.57, -8.27, 18.39], [0.0, 0.0, 19.3], [-7.57, -5.52, 20.19], [-3.03, -7.81, 20.74], [-7.58, -6.87, 21.64], [-3.04, -5.89, 22.48], [-7.59, -8.15, 23.14], [-6.07, -0.08, 24.01], [-7.62, -5.27, 24.87], [-3.29, -2.88, 49.04], [-6.31, -2.88, 49.07], [-6.3, -2.88, 46.17], [-3.27, -2.89, 46.15], [-3.28, -2.88, 42.95], [-6.31, -2.88, 42.95], [-6.31, -2.88, 39.87], [-3.28, -2.88, 39.87], [-3.28, -2.88, 36.78], [-6.31, -2.88, 36.78], [-6.31, -2.88, 33.69], [-3.28, -2.88, 33.69], [-3.29, -2.9, 30.51], [-6.31, -2.86, 30.5], [-6.35, -2.85, 27.6], [-3.27, -2.89, 27.51], [-6.31, -5.93, 49.04], [-3.28, -5.94, 49.07], [-3.28, -5.94, 46.17], [-6.3, -5.95, 46.15], [-6.31, -5.93, 42.95], [-3.28, -5.93, 42.95], [-3.28, -5.93, 39.87], [-6.31, -5.93, 39.87], [-6.31, -5.93, 36.78], [-3.28, -5.93, 36.78], [-3.28, -5.93, 33.69], [-6.31, -5.93, 33.69], [-6.3, -5.94, 30.54], [-3.27, -5.93, 30.56], [-3.31, -5.91, 27.6], [-6.27, -5.95, 27.67], [-3.29, -8.99, 49.04], [-6.31, -9.0, 49.07], [-6.3, -9.0, 46.17], [-3.27, -9.0, 46.15], [-3.28, -8.99, 42.95], [-6.31, -8.99, 42.95], [-6.31, -8.99, 39.87], [-3.28, -8.99, 39.87], [-3.28, -8.99, 36.78], [-6.31, -8.99, 36.78], [-6.31, -8.99, 33.69], [-3.28, -8.99, 33.69], [-3.28, -8.96, 30.53], [-6.31, -9.01, 30.55], [-6.34, -9.01, 27.65], [-3.26, -8.96, 27.56]], "largest_force_eV_per_A": 0.055}, "notes_on_the_results": {"warnings": ["Spin–orbit coupling may close or invert PbSe's gap, so its edges may be out by a few tenths of an eV.", "The comparison with measurements had no search of the whole zone, and took every spin–orbit shift from r²SCAN, so it doesn't test how the edges of PbSe are found here."]}, "run_times": ["structure search with the learned potential PET-MAD and D3 (144 atoms): 223 s on 16 vCPUs (AMD EPYC).", "r²SCAN+rVV10 potentials and edges of a bulk crystal in our DFT code, 2 runs (2 to 6 atoms): 3 to 4 s each on 16 vCPUs (AMD EPYC).", "HSE06 band edges of a bulk crystal in our DFT code, 2 runs (2 to 6 atoms): 5 to 6 s each on 16 vCPUs (AMD EPYC, Intel Xeon).", "r²SCAN+rVV10 relaxation of a slab in our DFT code, 3 runs (48 to 144 atoms): 84 to 708 s each on 16 vCPUs (AMD EPYC, Intel Xeon).", "r²SCAN+rVV10 single point of a slab in our DFT code, 3 runs (48 to 144 atoms): 31 to 138 s each on 16 vCPUs (AMD EPYC, Intel Xeon).", "HSE06 band edges of MgF₂, at listed points and over the zone, in our DFT code (6 atoms): 9 s on 16 vCPUs (AMD EPYC).", "HSE06 band edges of PbSe, at listed points and over the zone, in our DFT code (2 atoms): 9 s on 16 vCPUs (Intel Xeon).", "HSE06 band edges of PbSe over the zone, without and with spin–orbit coupling, each started from r²SCAN, in our DFT code (2 atoms): 41 s on 16 vCPUs (Intel Xeon)."]}